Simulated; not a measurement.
{"formula": "AgTlAt2", "space_group": "I4/mcm", "property": "Bader charges", "method": {"name": "r²SCAN+rVV10, with Bader's analysis of the density", "program": "our DFT code", "known_error": "In our tests on over 100 crystals, our DFT code's and VASP's mean charges of an element differed by 0.01 e in the median, and by about 0.3 e at most, in perchlorates, where our DFT code's match a calculation with all the electrons."}, "notes": ["A Bader charge is not an oxidation state: in a salt it's usually smaller, and in an alloy it also counts how the atoms share the space.", "Our own script averages the atoms' charges, and gives any maximum of the density on a bond between two like atoms of a non-metal or metalloid to those atoms.", "The values leave out spin–orbit coupling.", "The remaining notes are on the crystal's structure and ground state.", "Nearly all the compounds of At from which the hull is built are copies of like elements' compounds, so a missing competing phase is likelier than usual.", "Spin–orbit coupling, left out unless a result names it, is strong in At. In our r²SCAN tests it raised four astatides' formation energies by 0.2 eV per At atom, lowered KAtF₄'s by as much, and narrowed the astatides' gaps by up to 0.9 eV.", "The ground state's two gaps alone don't show whether spin–orbit coupling has inverted the bands.", "The gap in r²SCAN+rVV10 is typically 20 to 30% too narrow, by our tests.", "With spin–orbit coupling a gap in r²SCAN+rVV10 is usually too narrow, unless the bands are inverted, so it needn't be nearer the real one than the gap without."], "values": {"mean_charges_e": {"Ag": 0.25, "Tl": 0.54, "At": -0.39}, "mean_basin_volumes_Å3": {"Ag": 23.9, "Tl": 30.7, "At": 42.6}}, "structure": {"cell": {"a": 8.449, "c": 7.834}, "sites": [["Ag", "4b", 0, 0.5, 0.25], ["Tl", "4a", 0, 0, 0.25], ["At", "8h", 0.1846, 0.6846, 0]], "relaxed_in": "r²SCAN+rVV10", "starting_structure": "a guess, made by putting other elements into another crystal's structure, with its cell estimated from like compounds, by learned potentials and a fit to DFT's volumes"}, "ground_state": {"method": "r²SCAN+rVV10", "program": "our DFT code", "energy_above_hull_meV_per_atom": 6, "magnetic_order": "none"}, "run_times": {"this_property": ["Our DFT code, r²SCAN+rVV10 single point with Bader charges (8 atoms, 192 k-points): 38 s on 4 vCPUs (Intel Xeon)."]}}